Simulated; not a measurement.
{"material": "Fm-3m CsH(100) on P4/nmm AcOBr(001)", "family": "junctions of semiconductors and insulators", "design": {"substrate": "AcOBr", "film": "CsH", "fit": 1}, "method": "One abrupt interface between two stoichiometric slabs in vacuum, at 0 K, with the film strained to the substrate. Indices are on the axes of each space group's standard setting. Each crystal was relaxed beforehand in r²SCAN+rVV10 in VASP. The learned potential PET-MAD ranked its faces and endings, and with D3 chose the arrangement, and but for magnetic metals and some other magnets set the film's thinning and inner displacements and each slab's far face, which DFT holds as they are. r²SCAN+rVV10 in our DFT code (PAW, 480 eV, dipole correction) relaxed up to 6 Å on each side of the interface, and the same atoms of each slab alone, for up to three pairs of endings. The values are those of the pair with the highest work of separation less the cost of its two cuts, which is the potential's less what the bare slabs gain in DFT. Band edges are those of the unstrained bulk crystals in HSE06, plus any spin–orbit shift from r²SCAN in VASP, lined up by the atoms' potentials in each slab's middle, and followed to the interface along any field there.", "check_against_measurements": {"summary": "The valence offsets were compared with published measurements on 103 pairs, whatever face was measured, and the conduction offsets on 40, many of them derived from measured gaps. They were 0.91 and 0.93 eV off (root mean square). Half of the valence offsets were within 0.38 eV, but 19 missed by over 1 eV, and the worst by 3.9 eV. Sorted afterwards, those with a face that is said to be made neutral by a partly filled plane, or with a warning of a field, did no better than predicting no change, and those with a gap of over 6 eV were about 1.2 eV off. The work and the dipole are unchecked. About a fifth of the library was added after this comparison: most of its magnets, ordered alloys and semimetals, every crystal of over 24 atoms, and those with Pr, Nd or a noble gas.", "properties": {"valence offset": {"bar": "missed, with a mean error in a change of 0.92 eV, against a bar of 0.35 and 1.76 for predicting no change", "least_change_taken_as_resolved": "0.95 eV"}, "conduction offset": {"bar": "missed, with a mean error in a change of 0.70 eV, against a bar of 0.35 and 1.42 for predicting no change", "least_change_taken_as_resolved": "0.95 eV"}}}, "known_limit": "Our DFT code often warns that a k-mesh, which is shifted off Γ, lacks the crystal's symmetry. For 107 bulk crystals with that warning, the HSE06 gaps were within 0.1 eV of VASP's. Its effect on the slabs is untested.", "warnings": ["Nothing tests how far the two crystals would react in time, or whether this interface could be grown. Other faces, endings or oxygen contents can give very different values."], "substrate": {"formula": "AcOBr", "space_group": "P4/nmm", "lattice_lengths_A": [4.295, 4.295, 7.497], "face": "(001)", "cells_in_the_ending": 1, "outer_planes_before_relaxing": "Br, Ac at 1.5 Å, O₂ at 2.7 Å", "on_the_relaxed_bare_face": "each element's outermost atom lies at a depth of 0.0 Å for Br, 1.6 Å for Ac and 2.8 Å for O", "hse06_gap_eV": 5.18, "r2scan_rvv10_gap_without_spin_orbit_coupling_eV": 4.58, "spin_orbit_coupling_included": true, "bare_ionisation_energy_eV": 7.46, "bare_electron_affinity_eV": 2.28}, "film": {"formula": "CsH", "space_group": "Fm-3m", "lattice_lengths_A": [6.315, 6.315, 6.315], "face": "(100)", "cells_in_the_ending": 1, "outer_planes_before_relaxing": "CsH, CsH at 3.2 Å", "on_the_relaxed_bare_face": "each element's outermost atom lies at a depth of 0.0 Å for Cs and 0.1 Å for H", "note": "The lattice lengths are the unstrained crystal's, and the bare levels the strained film's.", "hse06_gap_eV": 3.22, "r2scan_rvv10_gap_without_spin_orbit_coupling_eV": 2.56, "spin_orbit_coupling_included": true, "bare_ionisation_energy_eV": 3.39, "bare_electron_affinity_eV": 0.16}, "fit": "1 cell of CsH(100) on 1 of AcOBr(001), with [01-1] along [100], in 18.4 Å² and 30 atoms; the film is strained by −3.8% and −3.8% in the plane and −0.3% along its normal", "values": {"valence_offset_eV": 3.62, "conduction_offset_eV": 1.66, "work_of_separation_J_per_m2": 0.18, "shortest_distance_across_A": 3.89, "interface_dipole_eV": -0.45, "alignment": "staggered (type II), with the lower conduction edge in AcOBr and the higher valence edge in CsH"}, "standard_errors": {}, "definitions": {"valence_offset_eV": "The film's valence edge less the substrate's.", "conduction_offset_eV": "The film's conduction edge less the substrate's.", "work_of_separation_J_per_m2": "The energy to part the interface into two relaxed slabs, with the film still strained.", "shortest_distance_across_A": "The shortest distance between an atom of the substrate and one of the film.", "interface_dipole_eV": "How far joining raises the film's levels against the substrate's, from where a common vacuum level puts them."}, "search": ["the learned potential PET-MAD, with D3's dispersion, relaxed 32 placings, and has a work of separation of 0.33 J/m² for this one", "AcOBr ends, before relaxing and in one cell of its face, in Br, Ac at 1.5 Å, O₂ at 2.7 Å", "CsH ends, before relaxing and in one cell of its face, in CsH, CsH at 3.2 Å"], "other_endings": [], "bonding": "shortest distance across 3.89 Å (Cs–Br, the film's atom first); contacts within 1.17 times their covalent radii and 0.7 Å of both atoms' shortest: Cs–Br 10.8 per nm² at 3.89–3.92 Å", "structure": {"cell_A": [[4.295, 0.0, 0.0], [0.0, 4.295, 0.0], [0.0, 0.0, 53.76]], "symbols": "Br Ac O O Ac Br Br Ac O O Ac Br Br Ac O O Ac Br Cs H Cs H Cs H Cs H Cs H Cs H", "substrate_atoms": 18, "positions_from_the_learned_potential_A": [[2.14, 0.01, 7.05], [0.0, 2.15, 8.61], [0.01, 0.0, 9.83], [2.15, 2.15, 9.83], [2.15, 0.0, 11.08], [0.0, 2.15, 12.54], [2.15, 0.0, 14.56], [0.0, 2.15, 16.05], [0.0, 0.0, 17.3], [2.15, 2.15, 17.3], [2.15, 0.0, 18.54], [0.0, 2.15, 20.03], [2.15, 0.0, 22.05], [0.01, 2.15, 23.5], [0.01, 0.0, 24.74], [2.16, 2.15, 24.75], [2.16, 0.0, 25.98], [0.0, 2.15, 27.55], [0.14, 0.05, 46.71], [2.27, 2.2, 46.58], [2.3, 2.21, 43.51], [0.14, 0.07, 43.57], [0.15, 0.06, 40.34], [2.29, 2.21, 40.34], [2.29, 2.21, 37.2], [0.15, 0.06, 37.2], [0.11, 0.06, 34.0], [2.25, 2.21, 34.04], [2.17, 2.15, 30.78], [0.01, 4.29, 31.02]], "relaxed_positions_A": [[2.14, 0.01, 7.05], [0.0, 2.15, 8.61], [0.01, 0.0, 9.83], [2.15, 2.15, 9.83], [2.15, 0.0, 11.08], [0.0, 2.15, 12.54], [2.15, 0.0, 14.56], [0.0, 2.15, 16.05], [0.0, 0.0, 17.3], [2.15, 2.15, 17.3], [2.15, 0.0, 18.54], [0.0, 2.15, 20.03], [2.15, 0.0, 22.05], [0.0, 2.15, 23.54], [0.0, 0.0, 24.79], [2.15, 2.15, 24.79], [2.15, 0.0, 26.03], [0.0, 2.15, 27.59], [0.12, 0.05, 46.7], [2.25, 2.19, 46.58], [2.28, 2.2, 43.51], [0.13, 0.06, 43.56], [0.13, 0.05, 40.34], [2.28, 2.2, 40.34], [2.28, 2.2, 37.19], [0.13, 0.05, 37.19], [0.1, 0.06, 34.03], [2.24, 2.2, 34.0], [2.18, 2.16, 30.85], [0.03, 4.3, 30.88]], "largest_force_eV_per_A": 0.027}, "run_times": ["structure search with the learned potential PET-MAD and D3 (30 atoms): 84 s on 16 vCPUs (Intel Xeon).", "r²SCAN+rVV10 potentials and edges of a bulk crystal in our DFT code (6 atoms): 6 s on 16 vCPUs (AMD EPYC).", "HSE06 band edges of a bulk crystal in our DFT code (6 atoms): 75 s on 16 vCPUs (AMD EPYC).", "r²SCAN+rVV10 potentials and edges of a bulk crystal in our DFT code (2 atoms): 3 s on 16 vCPUs (AMD EPYC).", "HSE06 band edges of a bulk crystal in our DFT code (2 atoms): 4 s on 16 vCPUs (AMD EPYC).", "r²SCAN+rVV10 relaxation of a slab in our DFT code, 2 runs (18 to 30 atoms): 64 to 172 s each on 16 vCPUs (Intel Xeon).", "r²SCAN+rVV10 single point of a slab in our DFT code, 2 runs (18 to 30 atoms): 19 to 90 s each on 16 vCPUs (AMD EPYC, Intel Xeon).", "r²SCAN+rVV10 relaxation of a slab in our DFT code (12 atoms): 16 s on 16 vCPUs (Intel Xeon).", "r²SCAN+rVV10 single point of a slab in our DFT code (12 atoms): 13 s on 16 vCPUs (Intel Xeon)."]}